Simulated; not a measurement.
{"property": "migration barrier, by several methods", "host": "GaAs", "host_structure": "zinc-blende", "defect": "interstitial C", "charge": 0, "unpaired_electrons": 2, "definition": "The highest point of the lowest path that was found on which the guest can travel without end in at least one direction, counted from the defect's lowest form (a form is a relaxed local minimum), at a fixed charge and spin. As for diffusion in equilibrium, the path needn't pass through that form, though a guest that starts there has to get out of it first. The guest may take a host atom's site while that atom stays beside it (within 3.3 Å for the lowest form, unless the path has a lower one, and about 4.7 Å on the way, or 0.3 Å more in the larger cell). It leaves out the energy to form the defect, and any trapping at others. That path is r²SCAN's, for travel in all three dimensions. A rough first look in r²SCAN tried the charges +4, +2, 0 and −2, and set aside +4, for which it had no lowest form that held its carriers. This one was taken as the lowest of the rest over part of the gap. It needn't be the stable one at a given Fermi level.", "in_every_method": "The structures are r²SCAN's, in fixed supercells on the host's r²SCAN lattice, and the other methods' values are at those. A method shares the doubts of those that it builds on. There is no zero-point, thermal or spin–orbit term, and the two functionals have no added dispersion term. The number of unpaired electrons is held.", "check_against_measurements": "The measured barriers were of guests and vacancies, mostly in silicon, all under 2.1 eV, and none of a halogen. RPA+ and CCSD(T) came no nearer than r²SCAN. The search can miss a lower form or path, which no later method would mend, and a measured barrier can include trapping or be along a harder direction.", "methods": [{"method": "r²SCAN", "program": "dft", "how": "Plane-wave PAW DFT, on the host's r²SCAN lattice, with the supercell fixed and all atoms free. Forms were relaxed from many starts and joined by climbing-image elastic bands, in r²SCAN at 420 eV, in 64 sites with 2×2×2 k-points. The search then went on from its low forms and hops in 216 sites with one mean-value k-point. In all it took 171 relaxations and 124 bands in r²SCAN. r²SCAN's barrier is from single points on the deciding structures, at 520 eV with 2×2×2 k-points. Those runs were made earlier, and aren't among the times below.", "known_error": "It missed 20 measured barriers in covalent semiconductors by 0.11 eV on average (at worst 0.75 too low).", "doubts": ["Some of these results are doubtful; see the notes after them."], "barrier_eV": 1.09, "notes_on_the_results": {"doubts": ["The search reached its limit of time before it had tried every likely hop, so a lower path is likelier than usual.", "If the spin changes on the way, to 0 unpaired electrons, the barrier in r²SCAN could be as low as 0.86 eV. The crossing between the spins wasn't calculated.", "If the spin changes on the way, to 0 unpaired electrons, the barrier in HSE06 could be as low as 0.87 eV. The crossing between the spins wasn't calculated. That was in the earlier runs, in which HSE06 also relaxed the structures."]}}, {"method": "HSE06", "program": "dft", "how": "r²SCAN's value, plus the change from r²SCAN to HSE06 in self-consistent single points, in 64 sites at 520 eV with 2×2×2 k-points.", "known_error": "It missed 20 measured barriers in covalent semiconductors by 0.14 eV on average (at worst 0.76 too low).", "barrier_eV": 1.12}, {"method": "RPA+ on r²SCAN's orbitals", "program": "dft", "how": "r²SCAN's value, plus the change from r²SCAN to exact exchange with random-phase correlation and a local short-range correction, evaluated once on r²SCAN's orbitals. That is for the whole cell of 64 sites at 500 eV, without the cores' correlation, at the one k-point (½, ½, 0).", "known_error": "It missed 19 measured barriers in covalent semiconductors by 0.11 eV on average (at worst 0.78 too low). Another k-point moved its change by up to 0.24 eV in a test with a small gap, and by 0.03 or less in four others.", "barrier_eV": 1.13, "each_run_with_its_scf": ["45.8 minutes on 32 vCPUs, with 33 GiB", "44.5 minutes on 32 vCPUs, with 33 GiB"]}, {"method": "RPA+ on HSE06's orbitals", "program": "dft", "how": "HSE06's value, plus the change from HSE06 to exact exchange with random-phase correlation and a local short-range correction, evaluated once on HSE06's orbitals. That is for the whole cell of 64 sites at 500 eV, without the cores' correlation, at the one k-point (½, ½, 0).", "known_error": "It missed 20 measured barriers in covalent semiconductors by 0.11 eV on average (at worst 0.77 too low). Other k-points moved its change by up to 0.05 eV in five hops in Si and Ge.", "barrier_eV": 1.12, "each_run_with_its_scf": ["99.9 minutes on 60 vCPUs, with 48 GiB", "40.6 minutes on 60 vCPUs, with 48 GiB"]}, {"method": "CCSD(T) embedded in RPA+", "program": "dft", "how": "The value in RPA+ on HSE06's orbitals, plus the change when coupled cluster with singles, doubles and perturbative triples replaces it for 42 electrons on and around 1 C, 2 Ga and 1 As, in the same cell and at the same k-point. It keeps about 8 to 11 virtual natural orbitals for each occupied one, with an MP2 correction for more. The rest of the crystal stays in RPA+.", "known_error": "It missed 20 measured barriers in covalent semiconductors by 0.11 eV on average (at worst 0.73 too low). A larger region or more virtual orbitals moved it by up to 0.03 eV in five simple closed-shell hops.", "doubts": ["Some of these results are doubtful; see the notes after them."], "barrier_eV": 1.12, "each_run_with_its_scf_and_rpa": ["125.9 minutes on 60 vCPUs, with 57 GiB", "136.8 minutes on 60 vCPUs, with 56 GiB"], "notes_on_the_results": {"doubts": ["The region's orbitals weren't clearly set apart from the rest in both structures, so the two regions may not be alike."]}}], "warnings_in_those_runs": {"correlation_precision": "With these settings, the correlated method runs partly below double precision."}, "structures": {"about": "r²SCAN's places in the smaller cell, in Å, of the atoms near the change, at the minimum and then at the saddle, where like atoms are paired by nearness. The saddle needn't lie beside the minimum, so the arrows needn't show a single hop, and an atom's periodic image may be nearer to the guest than the place that is shown. A star marks CCSD(T)'s region.", "unit_cell_ang": [[5.667, 0.0, 0.0], [0.0, 5.667, 0.0], [0.0, 0.0, 5.667]], "supercell_ang": [[0.0, -11.334, 0.0], [-11.334, 0.0, 0.0], [0.0, 0.0, -11.334]], "atoms": ["C* 0.00 0.00 0.00 → 0.25 0.12 1.13", "Ga* 1.31 0.63 1.31 → 2.03 0.51 1.52", "As* -0.07 -1.83 -0.07 → -0.37 -1.13 -0.12", "Ga* -1.30 0.66 -1.31 → -1.57 0.43 -1.53", "As -0.03 1.89 2.88 → -0.02 1.70 2.71", "As 2.88 1.89 -0.03 → 3.04 1.95 -0.06", "As 2.72 -0.95 2.72 → 3.04 -1.08 2.96", "Ga -1.58 -2.69 1.59 → -1.57 -2.54 1.44", "Ga 1.59 -2.69 -1.58 → 1.38 -2.39 -1.38"]}, "run_times": ["r²SCAN single point, in the DFT code, 2 runs (65 atoms): 65 s each on 16 vCPUs (Intel Xeon).", "HSE06 single point, in the DFT code, 2 runs (65 atoms): 346 to 404 s each on 16 vCPUs (AMD EPYC).", "RPA+ single point on r²SCAN's orbitals, in the DFT code, 2 runs (65 atoms): 2,671 to 2,746 s each on 32 vCPUs (AMD EPYC).", "RPA+ single point on HSE06's orbitals, in the DFT code, 2 runs (65 atoms): 2,437 to 5,998 s each on 60 vCPUs (AMD EPYC, Intel Xeon).", "CCSD(T) within RPA+ single point on HSE06's orbitals, in the DFT code, 3 runs (65 atoms): 7,554 to 8,210 s each on 60 vCPUs (Intel Xeon)."]}